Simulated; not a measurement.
{"subject": "Diffusion of Si in place of Al, with one Al vacancy, along the Σ5 (310)[001] symmetric tilt boundary of IrAl (CsCl type)", "series": ["Vacancies, alone or with a guest, diffusing along the Σ5 (310)[001] symmetric tilt boundary of IrAl (CsCl type), in which the moving element changes", "Diffusion of Si in place of Al, with one Al vacancy, along grain boundaries of IrAl (CsCl type), in which the boundary changes"], "method": "Plane-wave PAW r²SCAN, at a cutoff of 570 eV, with no spin–orbit coupling, zero-point energy, tunnelling or entropy. The periodic cell has 156 sites and one defect, 9.0 Å from its images. Its size is fixed, as are the atoms at its second boundary, 12.8 Å away. The perfect crystal's cell has 128 sites, and meshes that are about as dense. A learned potential proposed the defect's forms and the hops between them, some of several atoms at once, within about 4.5 Å of the boundary. An optimiser of ours then relaxed on r²SCAN's forces the forms that might be lowest, and the forms and saddles of the lowest routes, aiming at 0.03 eV/Å, on 4 k-points and with a Gaussian smearing of 0.25 eV. Those runs had no spin. It passed by those of the host's hops that the potential, corrected by the case's DFT results, put about 0.3 eV or more under their route's top. Hops in which atoms pass from site to site in a ring round the cell, or that take an antisite about half its width from the rest of the defect, were left out. Each relaxed hop was traced from end to end, in steps that move no atom by more than about 1 Å, so a short one may have no points but its ends and its top. No frequencies were calculated. Each energy is a single point on 26 k-points, with a search for lower electronic states, extrapolated from a smearing of 0.15 eV. There the program solves a few k-points and interpolates to the rest, and the search's trials take a coarser mesh. The other methods are such single points on r²SCAN's deciding structures, on 26 k-points, scaled to their own volume of IrAl: PBEsol (330 eV, lengths × 0.9984) and RPBE (330 eV, lengths × 1.0128). Lengths, charges and moments are r²SCAN's. A route is a chain of hops that carries Si on without end, at least partly along the named direction, and its migration barrier is its highest point over that defect's lowest form. A guest and its vacancy or extra atom travel together, within about half the cell's width, so routes on which they part are left out. Of the host's atoms only Al was sent from site to site, so forms and routes with antisites weren't sought, though any that turned up count. They could raise or lower the barrier. Each migration barrier counts from the lowest state in its own cell, so where the boundary binds the mover it can have a higher one than the crystal and still carry more.", "known_errors": "In random cases without a gap, a second search, twice as hard and on another potential, changed the easiest direction's value by 0.03 eV on average (2% of the mean value), and by over 0.1 eV in 4 of 32, and the other direction's by 0.02 eV on average (1% of the mean value), and by over 0.1 eV in 3 of 32. In tests, mostly of metals' grain boundaries, a new search in a cell of about twice the area changed the easiest direction's value by 0.15 eV on average (8% of the mean value), and by over 0.1 eV in 7 of 12, and the other direction's by 0.13 eV on average (6% of the mean value), and by over 0.1 eV in 3 of 11. One ordered boundary or interface at 0 K isn't a real one, which is more disordered and has many routes. Perfect IrAl is barely stable against vacancies, and in r²SCAN slightly unstable. ", "lab_check": "Too few measurements could be compared to pass or fail our migration barriers in conducting compounds. The mean error of r²SCAN was 1.56 eV for 3 loosely measured activation energies of guests in films of TiN (205% of their size, with all of ours too high). Such measurements disagree widely, and a film may have open gaps between its grains.", "clean_boundary": {"method": "r²SCAN", "crystal": "CsCl type", "sigma": 5, "disorientation_deg": 36.87, "energy_J_m2": 1.369, "excess_volume_A": 0.5, "work_of_separation_J_m2": 3.67, "roomiest_hole_radius_A": 2.25, "roomiest_hole_radius_in_the_bulk_A": 1.67, "repeat_in_coincidence_cells": 1, "found_by": "A search of 1,011 trials on interatomic potentials, ranked by the learned PET-MAD, varied the grains' slide, the boundary's number of atoms and its repeat, at the crystal's composition. r²SCAN relaxed the lowest candidates, and this is the lowest of those that ended soundly, or the simplest that ties with it."}, "in_the_perfect_crystal": [{"defect": "Si in place of Al, with one Al vacancy", "searched": {"PET-MAD": {"starts": 20, "forms": 4, "paths": 5}, "r²SCAN": {"forms": 2, "paths": 2}}, "forms": [{"form": "A", "Si": {"neighbours_A": {"Ir": [2.5, 2.5, 2.5, 2.5, 2.6, 2.6, 2.6, 2.6], "Al": [3.01, 3.01, 3.01, 3.01, 3.12]}, "next_atom_beyond_those_A": 4.12, "Voronoi_volume_A3": 13.2, "from_the_nearest_Al_site_A": 0.09, "Bader_charge_e": 1.23}, "emptiest_Al_site_before_it_was_emptied": {"neighbours_A": {"Ir": [2.59, 2.59, 2.59, 2.59, 2.59, 2.59, 2.59, 2.59], "Al": [2.99, 2.99, 2.99, 2.99, 2.99, 2.99]}, "next_atom_beyond_those_A": 4.23, "Voronoi_volume_A3": 13.4}, "nearest_atom_to_that_site_now_A": 2.58, "Si_to_that_A": 2.9, "over_the_lowest_form_eV": {"r²SCAN": 0.0}}, {"form": "B", "Si": {"neighbours_A": {"Ir": [2.52, 2.52, 2.55, 2.55, 2.55, 2.55, 2.57, 2.57], "Al": [3.0, 3.0, 3.0, 3.0, 3.04, 3.04]}, "next_atom_beyond_those_A": 4.21, "Voronoi_volume_A3": 13.0, "from_the_nearest_Al_site_A": 0.03, "Bader_charge_e": 1.26}, "emptiest_Al_site_before_it_was_emptied": {"neighbours_A": {"Ir": [2.59, 2.59, 2.59, 2.59, 2.59, 2.59, 2.59, 2.59], "Al": [2.99, 2.99, 2.99, 2.99, 2.99, 2.99]}, "next_atom_beyond_those_A": 4.23, "Voronoi_volume_A3": 13.4}, "nearest_atom_to_that_site_now_A": 2.6, "Si_to_that_A": 4.2, "over_the_lowest_form_eV": {"r²SCAN": 0.23}}], "main_hops": [{"hop": 1, "between_forms": ["A", "A"], "atoms_that_move_A": [["Si", 2.81]], "Si_at_the_top": {"neighbours_A": {"Ir": [2.24, 2.24, 2.24, 2.24]}, "next_atom_beyond_those_A": 3.33, "Voronoi_volume_A3": 16.6, "Bader_charge_e": 1.98}, "top_over_its_two_ends_eV": {"r²SCAN": [1.77, 1.77]}, "top_over_the_lowest_form_eV": {"r²SCAN": 1.77}}, {"hop": 2, "between_forms": ["A", "B"], "atoms_that_move_A": [["Al", 2.86]], "Al_at_the_top": {"neighbours_A": {"Ir": [2.29, 2.29, 2.31, 2.31]}, "next_atom_beyond_those_A": 3.28, "Voronoi_volume_A3": 17.2, "Bader_charge_e": 2.19}, "top_over_its_two_ends_eV": {"r²SCAN": [2.63, 2.4]}, "top_over_the_lowest_form_eV": {"r²SCAN": 2.63}}], "lowest_route_in_any_direction": {"hops_in_a_repeat": 5, "repeat_A": 2.99, "highest_hop": 2, "migration_barrier_eV": {"r²SCAN": 2.63, "PBEsol": 2.56, "RPBE": 2.32}}}], "at_the_boundary": [{"defect": "Si in place of Al, with one Al vacancy", "searched": {"PET-MAD": {"starts": 91, "forms": 81, "paths": 151}, "r²SCAN": {"forms": 15, "paths": 9, "further_tops_looked_at": 1}}, "forms": [{"form": "A", "Si": {"height_A": 1.34, "neighbours_A": {"Ir": [2.38, 2.45, 2.46, 2.53, 2.6, 2.61], "Al": [2.56, 2.85, 2.89]}, "next_atom_beyond_those_A": 3.2, "Voronoi_volume_A3": 14.1, "from_the_nearest_Al_site_A": 0.1, "Bader_charge_e": 0.9}, "emptiest_Al_site_before_it_was_emptied": {"height_A": 1.3, "neighbours_A": {"Ir": [2.52, 2.52, 2.55, 2.55, 2.64, 2.64], "Al": [2.6, 2.88, 2.92, 2.99, 2.99, 3.11]}, "next_atom_beyond_those_A": 3.96, "Voronoi_volume_A3": 14.5}, "nearest_atom_to_that_site_now_A": 2.25, "Si_to_that_A": 2.92, "over_the_lowest_form_eV": {"r²SCAN": 0.0}}, {"form": "B", "Si": {"height_A": 1.31, "neighbours_A": {"Ir": [2.42, 2.44, 2.47, 2.51, 2.54, 2.58], "Al": [2.56]}, "next_atom_beyond_those_A": 2.87, "Voronoi_volume_A3": 13.6, "from_the_nearest_Al_site_A": 0.09, "Bader_charge_e": 0.95}, "emptiest_Al_site_before_it_was_emptied": {"height_A": 1.3, "neighbours_A": {"Ir": [2.52, 2.52, 2.55, 2.55, 2.64, 2.64], "Al": [2.6, 2.88, 2.92, 2.99, 2.99, 3.11]}, "next_atom_beyond_those_A": 3.96, "Voronoi_volume_A3": 14.5}, "nearest_atom_to_that_site_now_A": 2.2, "Si_to_that_A": 3.96, "over_the_lowest_form_eV": {"r²SCAN": 0.22}}, {"form": "C", "Si": {"height_A": 1.12, "neighbours_A": {"Ir": [2.48, 2.48, 2.53, 2.53, 2.56, 2.56], "Al": [2.94, 3.03, 3.03, 3.04, 3.13]}, "next_atom_beyond_those_A": 3.79, "Voronoi_volume_A3": 16.6, "from_the_nearest_Al_site_A": 0.2, "Bader_charge_e": 1.08}, "emptiest_Al_site_before_it_was_emptied": {"height_A": 1.3, "neighbours_A": {"Ir": [2.52, 2.52, 2.55, 2.55, 2.64, 2.64], "Al": [2.6, 2.88, 2.92, 2.99, 2.99, 3.11]}, "next_atom_beyond_those_A": 3.96, "Voronoi_volume_A3": 14.5}, "nearest_atom_to_that_site_now_A": 2.42, "Si_to_that_A": 2.42, "over_the_lowest_form_eV": {"r²SCAN": 0.45}}, {"form": "D", "Si": {"height_A": 2.06, "neighbours_A": {"Ir": [2.41, 2.41, 2.59, 2.59, 2.64, 2.64, 2.72, 2.72], "Al": [3.0, 3.0, 3.07, 3.14]}, "next_atom_beyond_those_A": 3.98, "Voronoi_volume_A3": 14.0, "from_the_nearest_Al_site_A": 0.13, "Bader_charge_e": 1.17}, "emptiest_Al_site_before_it_was_emptied": {"height_A": 3.09, "neighbours_A": {"Ir": [2.49, 2.49, 2.6, 2.6, 2.61, 2.61, 2.63, 2.63]}, "next_atom_beyond_those_A": 2.96, "Voronoi_volume_A3": 13.4}, "nearest_atom_to_that_site_now_A": 2.42, "Si_to_that_A": 2.9, "over_the_lowest_form_eV": {"r²SCAN": 1.4}}, {"form": "E", "Si": {"height_A": 3.01, "neighbours_A": {"Ir": [2.41, 2.41, 2.56, 2.56, 2.6, 2.6, 2.61, 2.61], "Al": [3.0, 3.02, 3.02, 3.04, 3.1]}, "next_atom_beyond_those_A": 4.1, "Voronoi_volume_A3": 13.2, "from_the_nearest_Al_site_A": 0.08, "Bader_charge_e": 1.32}, "emptiest_Al_site_before_it_was_emptied": {"height_A": 0.0, "neighbours_A": {"Ir": [2.71, 2.71, 2.71, 2.71, 2.73, 2.73, 2.73, 2.73], "Al": [2.99, 2.99, 3.11, 3.11, 3.24, 3.24]}, "next_atom_beyond_those_A": 4.27, "Voronoi_volume_A3": 15.9}, "nearest_atom_to_that_site_now_A": 2.68, "Si_to_that_A": 3.16, "over_the_lowest_form_eV": {"r²SCAN": 1.43}}, {"form": "F", "Si": {"height_A": 1.97, "neighbours_A": {"Ir": [2.44, 2.47, 2.6, 2.63, 2.63, 2.65, 2.67, 2.7]}, "next_atom_beyond_those_A": 2.98, "Voronoi_volume_A3": 14.0, "from_the_nearest_Al_site_A": 0.06, "Bader_charge_e": 1.13}, "emptiest_Al_site_before_it_was_emptied": {"height_A": 3.09, "neighbours_A": {"Ir": [2.49, 2.49, 2.6, 2.6, 2.61, 2.61, 2.63, 2.63]}, "next_atom_beyond_those_A": 2.96, "Voronoi_volume_A3": 13.4}, "nearest_atom_to_that_site_now_A": 2.41, "Si_to_that_A": 4.19, "over_the_lowest_form_eV": {"r²SCAN": 1.63}}, {"form": "G", "Si": {"height_A": 0.12, "neighbours_A": {"Ir": [2.51, 2.51, 2.63, 2.63, 2.66, 2.67, 2.78, 2.8], "Al": [3.01, 3.02]}, "next_atom_beyond_those_A": 3.19, "Voronoi_volume_A3": 15.2, "from_the_nearest_Al_site_A": 0.17, "Bader_charge_e": 0.84}, "emptiest_Al_site_before_it_was_emptied": {"height_A": 3.09, "neighbours_A": {"Ir": [2.49, 2.49, 2.6, 2.6, 2.61, 2.61, 2.63, 2.63]}, "next_atom_beyond_those_A": 2.96, "Voronoi_volume_A3": 13.4}, "nearest_atom_to_that_site_now_A": 2.4, "Si_to_that_A": 3.09, "over_the_lowest_form_eV": {"r²SCAN": 1.76}}], "main_hops": [{"hop": 1, "between_forms": ["A", "A"], "atoms_that_move_A": [["Si", 2.84]], "Si_at_the_top": {"height_A": 1.13, "neighbours_A": {"Ir": [2.26, 2.31, 2.31]}, "next_atom_beyond_those_A": 2.62, "Voronoi_volume_A3": 17.1}, "top_over_its_two_ends_eV": {"r²SCAN": [0.81, 0.81]}, "top_over_the_lowest_form_eV": {"r²SCAN": 0.81}}, {"hop": 2, "between_forms": ["C", "B"], "atoms_that_move_A": [["Al", 2.84]], "Al_at_the_top": {"height_A": 0.91, "neighbours_A": {"Ir": [2.31, 2.42, 2.48], "Al": [2.56]}, "next_atom_beyond_those_A": 2.86, "Voronoi_volume_A3": 17.6, "Bader_charge_e": 2.02}, "top_over_its_two_ends_eV": {"r²SCAN": [0.85, 1.08]}, "top_over_the_lowest_form_eV": {"r²SCAN": 1.3}}, {"hop": 3, "between_forms": ["G", "E"], "atoms_that_move_A": [["Si", 3.01]], "Si_at_the_top": {"height_A": 1.63, "neighbours_A": {"Ir": [2.2, 2.2, 2.27, 2.27]}, "next_atom_beyond_those_A": 3.21, "Voronoi_volume_A3": 17.6, "Bader_charge_e": 1.97}, "top_over_its_two_ends_eV": {"r²SCAN": [1.32, 1.66]}, "top_over_the_lowest_form_eV": {"r²SCAN": 3.08}}, {"hop": 4, "between_forms": ["D", "F"], "atoms_that_move_A": [["Al", 2.89]], "Al_at_the_top": {"height_A": 3.0, "neighbours_A": {"Ir": [2.3, 2.3, 2.35, 2.52], "Al": [2.91, 2.94]}, "next_atom_beyond_those_A": 3.43, "Voronoi_volume_A3": 17.3, "Bader_charge_e": 2.2}, "top_over_its_two_ends_eV": {"r²SCAN": [2.49, 2.26]}, "top_over_the_lowest_form_eV": {"r²SCAN": 3.89}}], "lowest_route_along_[001]": {"hops_in_a_repeat": 5, "repeat_A": {"[001]": 2.99, "[1-30]": 0.0}, "highest_hop": 2, "migration_barrier_eV": {"r²SCAN": 1.3, "PBEsol": 1.26, "RPBE": 1.14}}, "lowest_route_along_[1-30]": {"hops_in_a_repeat": 22, "repeat_A": {"[001]": 0.0, "[1-30]": 9.47}, "highest_hop": 4, "migration_barrier_eV": {"r²SCAN": 3.89, "PBEsol": 3.83, "RPBE": 3.48}}}], "result": {"in the perfect crystal": {"migration_barrier_eV": {"r²SCAN": 2.63, "PBEsol": 2.56, "RPBE": 2.32}}, "along [001]": {"migration_barrier_eV": {"r²SCAN": 1.3, "PBEsol": 1.26, "RPBE": 1.14}}, "along [1-30]": {"migration_barrier_eV": {"r²SCAN": 3.89, "PBEsol": 3.83, "RPBE": 3.48}}, "easiest_direction_less_the_perfect_crystal_eV": {"r²SCAN": -1.33, "PBEsol": -1.31, "RPBE": -1.18}, "with_the_segregation_energy_counted": {"about": "That difference plus the segregation energy is the change in the activation energy of the flux that this defect carries, while it's dilute and in equilibrium with the perfect crystal. A strongly bound one soon fills its sites, and then gains less. Another defect may carry more."}, "log10_rates": {"about": "The common logarithm of (kT/h) exp(−E/kT), per second, with that migration barrier as E. The prefactor is assumed, and entropies and correlation are left out, so it may be off by a few powers of ten. It's for a defect that is already there.", "at_100_C": {"easiest direction": {"r²SCAN": -4.7, "PBEsol": -4.1, "RPBE": -2.5, "spread": 2.2}, "perfect crystal": {"r²SCAN": -22.6, "PBEsol": -21.7, "RPBE": -18.4, "spread": 4.2}}, "at_400_C": {"easiest direction": {"r²SCAN": 3.4, "PBEsol": 3.7, "RPBE": 4.6, "spread": 1.2}, "perfect crystal": {"r²SCAN": -6.5, "PBEsol": -6.0, "RPBE": -4.2, "spread": 2.3}}}}, "structures": {"of": "Si in place of Al, with one Al vacancy, at the boundary, relaxed in r²SCAN", "cell_A": [[8.9808, 0.0, 0.0], [0.0, 9.4666, 0.0], [0.0, 0.0, 25.6128]], "boundary_at_z_A": 12.81, "symbols": "Ir Ir Ir Ir Ir Ir Ir Ir Ir Al Al Al Al Al Al Al Al Al Al Al Al Al Al Al Ir Ir Ir Ir Ir Ir Ir Ir Ir Ir Ir Ir Ir Ir Ir Ir Ir Ir Ir Ir Ir Ir Ir Ir Ir Ir Ir Ir Ir Ir Ir Ir Ir Ir Ir Ir Ir Ir Ir Ir Ir Ir Ir Ir Ir Ir Ir Ir Ir Ir Ir Ir Ir Ir Ir Ir Ir Ir Ir Ir Ir Ir Ir Ir Ir Ir Ir Ir Ir Al Al Al Al Al Al Al Al Al Al Al Al Al Al Al Al Al Al Al Al Al Al Al Al Al Al Al Al Al Al Al Al Al Al Al Al Al Al Al Al Al Al Al Al Al Al Al Al Al Al Al Al Al Al Al Al Al Al Al Al Al Si", "lowest_form_A": [[0.0, 9.08, 0.0], [0.0, 6.04, 1.29], [0.0, 6.04, 24.32], [2.99, 9.08, 0.0], [2.99, 6.04, 1.29], [2.99, 6.04, 24.32], [5.99, 9.08, 0.0], [5.99, 6.04, 1.29], [5.99, 6.04, 24.32], [1.5, 4.19, 0.0], [1.5, 1.36, 1.3], [1.5, 7.98, 1.96], [1.5, 7.98, 23.66], [1.5, 1.36, 24.31], [4.49, 4.19, 0.0], [4.49, 1.36, 1.3], [4.49, 7.98, 1.96], [4.49, 7.98, 23.66], [4.49, 1.36, 24.31], [7.48, 4.19, 0.0], [7.48, 1.36, 1.3], [7.48, 7.98, 1.96], [7.48, 7.98, 23.66], [7.48, 1.36, 24.31], [0.0, 3.26, 2.1], [0.0, 0.4, 3.1], [-0.0, 7.1, 4.07], [-0.0, 4.25, 5.01], [-0.0, 1.42, 5.94], [-0.0, 8.07, 6.95], [-0.0, 5.24, 7.84], [-0.0, 2.39, 8.78], [0.01, 9.07, 9.81], [0.03, 6.28, 10.78], [-0.0, 3.45, 11.52], [0.02, 0.35, 12.76], [0.0, 3.41, 14.09], [0.0, 6.2, 14.87], [0.02, 9.06, 15.84], [0.01, 2.37, 16.83], [0.0, 5.22, 17.78], [0.0, 8.06, 18.67], [0.0, 1.4, 19.68], [0.0, 4.24, 20.6], [0.0, 7.09, 21.55], [0.0, 0.39, 22.52], [0.0, 3.26, 23.51], [2.99, 3.26, 2.1], [2.99, 0.4, 3.09], [2.99, 7.1, 4.06], [2.99, 4.25, 5.01], [2.99, 1.42, 5.92], [3.0, 8.07, 6.93], [3.0, 5.24, 7.83], [3.0, 2.4, 8.78], [3.0, 9.07, 9.79], [2.94, 6.24, 10.78], [3.0, 3.42, 11.52], [2.95, 0.45, 12.8], [3.0, 3.41, 14.09], [3.02, 6.21, 14.83], [3.01, 9.05, 15.81], [3.0, 2.37, 16.84], [3.0, 5.22, 17.77], [3.0, 8.05, 18.68], [3.0, 1.4, 19.69], [3.0, 4.24, 20.6], [3.0, 7.09, 21.55], [2.99, 0.39, 22.52], [3.0, 3.26, 23.51], [5.99, 3.26, 2.1], [5.99, 0.4, 3.09], [5.99, 7.1, 4.06], [5.99, 4.25, 5.0], [5.99, 1.42, 5.92], [5.98, 8.06, 6.92], [5.98, 5.24, 7.82], [5.98, 2.4, 8.77], [5.96, 9.07, 9.75], [6.0, 6.18, 10.74], [5.98, 3.4, 11.53], [6.02, 0.49, 12.84], [5.99, 3.41, 14.09], [5.98, 6.22, 14.84], [5.97, 9.05, 15.83], [5.99, 2.37, 16.84], [5.99, 5.22, 17.78], [5.99, 8.05, 18.68], [5.99, 1.4, 19.69], [5.99, 4.24, 20.6], [5.99, 7.09, 21.55], [5.99, 0.39, 22.52], [5.99, 3.26, 23.51], [1.5, 5.18, 3.1], [1.49, 2.36, 4.01], [1.5, 8.97, 5.01], [1.49, 6.17, 5.94], [1.5, 3.32, 6.92], [1.51, 0.51, 7.89], [1.5, 7.12, 8.82], [1.51, 4.34, 9.76], [1.5, 1.52, 10.83], [1.51, 5.25, 12.82], [1.51, 8.07, 14.02], [1.5, 1.47, 14.74], [1.51, 4.29, 15.87], [1.51, 7.1, 16.76], [1.52, 0.5, 17.74], [1.5, 3.3, 18.7], [1.5, 6.16, 19.67], [1.5, 8.96, 20.6], [1.5, 2.36, 21.6], [1.5, 5.18, 22.52], [4.49, 5.18, 3.1], [4.49, 2.36, 4.01], [4.49, 8.97, 5.0], [4.49, 6.17, 5.94], [4.49, 3.32, 6.91], [4.49, 0.52, 7.85], [4.49, 7.14, 8.92], [4.49, 4.31, 9.75], [4.5, 1.43, 10.89], [4.5, 5.26, 12.77], [4.51, 8.09, 13.76], [4.49, 1.47, 14.75], [4.5, 4.29, 15.87], [4.49, 7.11, 16.74], [4.49, 0.5, 17.75], [4.49, 3.3, 18.7], [4.49, 6.16, 19.68], [4.49, 8.96, 20.61], [4.49, 2.36, 21.6], [4.49, 5.18, 22.52], [7.48, 5.18, 3.1], [7.49, 2.36, 4.01], [7.48, 8.97, 5.01], [7.48, 6.17, 5.94], [7.48, 3.32, 6.92], [7.46, 0.51, 7.88], [7.47, 7.12, 8.85], [7.47, 4.33, 9.75], [7.47, 1.49, 10.84], [7.36, 8.13, 11.52], [7.47, 5.27, 12.8], [7.49, 8.11, 14.08], [7.49, 1.48, 14.75], [7.48, 4.29, 15.87], [7.48, 7.1, 16.76], [7.48, 0.5, 17.74], [7.49, 3.3, 18.7], [7.49, 6.16, 19.68], [7.49, 8.96, 20.6], [7.49, 2.36, 21.6], [7.48, 5.18, 22.52], [1.58, 8.16, 11.47]], "top_of_the_easiest_route_A": [[0.0, 9.08, 0.0], [0.0, 6.04, 1.29], [0.0, 6.04, 24.32], [2.99, 9.08, 0.0], [2.99, 6.04, 1.29], [2.99, 6.04, 24.32], [5.99, 9.08, 0.0], [5.99, 6.04, 1.29], [5.99, 6.04, 24.32], [1.5, 4.19, 0.0], [1.5, 1.36, 1.3], [1.5, 7.98, 1.96], [1.5, 7.98, 23.66], [1.5, 1.36, 24.31], [4.49, 4.19, 0.0], [4.49, 1.36, 1.3], [4.49, 7.98, 1.96], [4.49, 7.98, 23.66], [4.49, 1.36, 24.31], [7.48, 4.19, 0.0], [7.48, 1.36, 1.3], [7.48, 7.98, 1.96], [7.48, 7.98, 23.66], [7.48, 1.36, 24.31], [0.01, 3.27, 2.1], [0.01, 0.41, 3.09], [0.01, 7.12, 4.06], [0.02, 4.28, 5.01], [0.02, 1.46, 5.92], [0.03, 8.11, 6.94], [0.03, 5.29, 7.85], [0.03, 2.45, 8.77], [0.05, 9.13, 9.76], [0.08, 6.35, 10.81], [0.03, 3.52, 11.53], [0.02, 0.48, 12.71], [-0.03, 3.33, 14.09], [-0.06, 6.1, 14.9], [-0.01, 9.0, 15.85], [-0.03, 2.32, 16.85], [-0.02, 5.18, 17.81], [-0.02, 8.01, 18.7], [-0.02, 1.37, 19.69], [-0.02, 4.21, 20.62], [-0.01, 7.07, 21.56], [-0.01, 0.38, 22.53], [-0.0, 3.25, 23.52], [3.0, 3.27, 2.09], [3.0, 0.41, 3.09], [3.0, 7.12, 4.07], [3.01, 4.28, 5.01], [3.01, 1.46, 5.92], [3.02, 8.11, 6.94], [3.02, 5.29, 7.85], [3.02, 2.46, 8.77], [3.0, 9.13, 9.8], [3.0, 6.44, 10.97], [3.02, 3.51, 11.54], [3.0, 0.55, 12.66], [2.97, 3.29, 14.11], [2.94, 6.0, 15.01], [2.96, 8.99, 15.89], [2.97, 2.31, 16.86], [2.97, 5.17, 17.82], [2.97, 8.01, 18.7], [2.98, 1.37, 19.7], [2.98, 4.21, 20.62], [2.98, 7.07, 21.56], [2.99, 0.38, 22.53], [2.99, 3.25, 23.51], [5.99, 3.27, 2.1], [5.99, 0.41, 3.09], [6.0, 7.12, 4.06], [6.0, 4.28, 5.01], [6.0, 1.46, 5.92], [6.0, 8.11, 6.93], [6.0, 5.29, 7.84], [6.01, 2.45, 8.77], [6.03, 9.14, 9.7], [6.04, 6.28, 10.74], [6.02, 3.49, 11.52], [6.04, 0.57, 12.74], [5.97, 3.34, 14.1], [5.95, 6.14, 14.88], [5.95, 9.0, 15.84], [5.97, 2.33, 16.85], [5.96, 5.18, 17.8], [5.96, 8.01, 18.69], [5.97, 1.37, 19.69], [5.97, 4.21, 20.62], [5.98, 7.07, 21.56], [5.98, 0.38, 22.52], [5.98, 3.25, 23.52], [1.5, 5.2, 3.1], [1.51, 2.39, 4.0], [1.51, 8.99, 5.0], [1.51, 6.2, 5.94], [1.52, 3.36, 6.9], [1.53, 0.57, 7.85], [1.54, 7.16, 8.86], [1.54, 4.41, 9.77], [1.51, 1.61, 10.81], [1.5, 5.26, 12.93], [1.47, 1.35, 14.75], [1.44, 4.18, 15.9], [1.45, 7.07, 16.73], [1.47, 0.45, 17.76], [1.48, 3.26, 18.71], [1.48, 6.12, 19.68], [1.48, 8.93, 20.61], [1.48, 2.33, 21.6], [1.49, 5.16, 22.52], [4.5, 5.2, 3.1], [4.5, 2.39, 4.0], [4.5, 8.99, 5.0], [4.51, 6.21, 5.94], [4.51, 3.36, 6.9], [4.5, 0.57, 7.84], [4.5, 7.17, 8.88], [4.5, 4.4, 9.76], [4.52, 1.58, 10.82], [4.69, 8.27, 11.57], [4.5, 5.23, 12.9], [3.35, 7.86, 13.72], [4.49, 1.36, 14.76], [4.49, 4.21, 15.9], [4.47, 7.07, 16.74], [4.47, 0.44, 17.74], [4.47, 3.26, 18.71], [4.47, 6.12, 19.68], [4.48, 8.93, 20.61], [4.48, 2.33, 21.6], [4.49, 5.16, 22.52], [7.49, 5.2, 3.1], [7.5, 2.39, 4.0], [7.5, 8.99, 5.0], [7.5, 6.21, 5.94], [7.5, 3.37, 6.9], [7.52, 0.58, 7.83], [7.52, 7.16, 8.84], [7.52, 4.38, 9.74], [7.52, 1.57, 10.84], [7.49, 8.21, 11.53], [7.48, 5.28, 12.86], [7.47, 8.07, 14.11], [7.48, 1.41, 14.8], [7.45, 4.27, 15.86], [7.46, 7.06, 16.77], [7.46, 0.42, 17.71], [7.46, 3.27, 18.71], [7.47, 6.13, 19.69], [7.47, 8.93, 20.61], [7.47, 2.33, 21.6], [7.48, 5.16, 22.52], [1.46, 8.29, 11.62]]}, "run_times": ["search for forms and paths on the learned potential PET-MAD (155 atoms): 1,117 s on 16 vCPUs (AMD EPYC).", "r²SCAN relaxations of forms, paths and saddles in the DFT code, 29 runs (127 to 155 atoms): 239 to 1,783 s each on 8 vCPUs (AMD EPYC, Intel Xeon).", "search for forms and paths on the learned potential PET-MAD, 7 runs (127 to 155 atoms): 3 to 211 s each on 8 vCPUs (AMD EPYC, Intel Xeon).", "r²SCAN single point, with a search for lower electronic states, in the DFT code, 11 runs (155 atoms): 42 to 59 s each on one H100.", "PBEsol stresses of the perfect crystal, for its lattice, in the DFT code (2 atoms): 8 s on 16 vCPUs (AMD EPYC).", "PBEsol single point, with a search for lower electronic states, in the DFT code, 5 runs (127 to 155 atoms): 17 to 25 s each on one H100.", "RPBE stresses of the perfect crystal, for its lattice, in the DFT code (2 atoms): 8 s on 16 vCPUs (AMD EPYC).", "RPBE single point, with a search for lower electronic states, in the DFT code, 5 runs (127 to 155 atoms): 17 to 25 s each on one H100.", "r²SCAN single point, with a search for lower electronic states, in the DFT code, 6 runs (127 to 156 atoms): 267 to 903 s each on 16 vCPUs (AMD EPYC, Intel Xeon).", "PBEsol single point, with a search for lower electronic states, in the DFT code (156 atoms): 20 s on one H200.", "RPBE single point, with a search for lower electronic states, in the DFT code (156 atoms): 16 s on one H200.", "PBEsol single point, with a search for lower electronic states, in the DFT code (128 atoms): 93 s on 16 vCPUs (AMD EPYC).", "RPBE single point, with a search for lower electronic states, in the DFT code (128 atoms): 83 s on 16 vCPUs (AMD EPYC)."]}